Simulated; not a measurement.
{"series": "Paramagnetic pairs with Y on a site of Zr in zircon, ZrSiO₄, at the charge +1", "what_changes": "its partner (a small v is a vacancy)", "about": "These values are gathered from the members' own records, and the series may have further members that aren't given here. A pair of members is compared in the methods that have both. The methods disagree on it if two put it in opposite orders, each by more than any stated margin, and it's otherwise too close to tell if one is within that margin. Signs are counted likewise. A percentage is null where the mean size is within the margin. Agreement between methods doesn't show that they're right.", "quantities": [{"quantity": "the principal hyperfine coupling of ¹⁷O, for the shell and along the axis where it's largest in HSE06, in MHz", "methods_and_checks": ["These are calculated by DFT in VASP, in HSE06, a dielectric-dependent PBE0, r²SCAN and PBEsol, all at HSE06's static structure, with no spin–orbit coupling. Even in the hybrids, a small isotropic part can be off by tens of per cent or more for that reason, as each record's tests on radicals show. Each cell has one k-point. For the same spin density a coupling goes as 1/S. Against measured couplings, HSE06's median error in size was 7% for nuclei other than transition-metal guests' own, which passed our check, and 39% for those, which missed it: d³ and d⁵ ions were too small, and the d⁷ and d⁸ ions of Co, Ni and Cu too large."], "members": [{"member": "F_O, S = 1/2", "note": "a small coupling of Zr is rough", "HSE06": -233.0, "DD-PBE0": -236.0, "r²SCAN": -202.0, "PBEsol": -125.0}, {"member": "La_Zr, S = 3/2", "note": "a small coupling of Zr is rough", "HSE06": -81.4, "DD-PBE0": -82.1, "r²SCAN": -81.4, "PBEsol": -55.7}, {"member": "P_Si, S = 1/2", "note": "a small coupling of Zr is rough", "HSE06": -270.0, "DD-PBE0": -275.0, "r²SCAN": -198.0, "PBEsol": -115.0}], "agreement": {"margin": 1.0, "all methods": {"on_each_member's_sign": {"agree": 3, "disagree": 0}, "on_each_pair's_order": {"agree": 2, "disagree": 1}}, "DD-PBE0 against HSE06": {"on_each_member's_sign": {"agree": 3, "disagree": 0}, "on_each_pair's_order": {"agree": 3, "disagree": 0}, "mean_difference": -2.9, "mean_absolute_difference_as_percent_of_the_mean_size": 1.5, "mean_absolute_difference_in_changes_between_members_as_percent_of_their_mean_size": 2.3}, "r²SCAN against HSE06": {"on_each_member's_sign": {"agree": 3, "disagree": 0}, "on_each_pair's_order": {"agree": 2, "disagree": 1}, "mean_difference": 34.3, "mean_absolute_difference_as_percent_of_the_mean_size": 17.6, "mean_absolute_difference_in_changes_between_members_as_percent_of_their_mean_size": 38.2}, "PBEsol against HSE06": {"on_each_member's_sign": {"agree": 3, "disagree": 0}, "on_each_pair's_order": {"agree": 2, "disagree": 1}, "mean_difference": 96.2, "mean_absolute_difference_as_percent_of_the_mean_size": 49.4, "mean_absolute_difference_in_changes_between_members_as_percent_of_their_mean_size": 68.6}}}, {"quantity": "the principal hyperfine coupling of ²⁹Si, for the shell and along the axis where it's largest in HSE06, in MHz", "methods_and_checks": ["These are calculated by DFT in VASP, in HSE06, a dielectric-dependent PBE0, r²SCAN and PBEsol, all at HSE06's static structure, with no spin–orbit coupling. Even in the hybrids, a small isotropic part can be off by tens of per cent or more for that reason, as each record's tests on radicals show. Each cell has one k-point. For the same spin density a coupling goes as 1/S. Against measured couplings, HSE06's median error in size was 7% for nuclei other than transition-metal guests' own, which passed our check, and 39% for those, which missed it: d³ and d⁵ ions were too small, and the d⁷ and d⁸ ions of Co, Ni and Cu too large."], "members": [{"member": "F_O, S = 1/2", "note": "a small coupling of Zr is rough", "HSE06": 23.3, "DD-PBE0": 23.5, "r²SCAN": 21.1, "PBEsol": 15.2}, {"member": "La_Zr, S = 3/2", "note": "a small coupling of Zr is rough", "HSE06": 9.06, "DD-PBE0": 9.12, "r²SCAN": 8.66, "PBEsol": 6.8}, {"member": "P_Si, S = 1/2", "note": "a small coupling of Zr is rough", "HSE06": 29.9, "DD-PBE0": 30.1, "r²SCAN": 24.5, "PBEsol": 17.2}], "agreement": {"margin": 1.0, "all methods": {"on_each_member's_sign": {"agree": 3, "disagree": 0}, "on_each_pair's_order": {"agree": 3, "disagree": 0}}, "DD-PBE0 against HSE06": {"on_each_member's_sign": {"agree": 3, "disagree": 0}, "on_each_pair's_order": {"agree": 3, "disagree": 0}, "mean_difference": 0.153, "mean_absolute_difference_as_percent_of_the_mean_size": 0.7, "mean_absolute_difference_in_changes_between_members_as_percent_of_their_mean_size": 0.7}, "r²SCAN against HSE06": {"on_each_member's_sign": {"agree": 3, "disagree": 0}, "on_each_pair's_order": {"agree": 3, "disagree": 0}, "mean_difference": -2.67, "mean_absolute_difference_as_percent_of_the_mean_size": 12.8, "mean_absolute_difference_in_changes_between_members_as_percent_of_their_mean_size": 24.0}, "PBEsol against HSE06": {"on_each_member's_sign": {"agree": 3, "disagree": 0}, "on_each_pair's_order": {"agree": 3, "disagree": 0}, "mean_difference": -7.69, "mean_absolute_difference_as_percent_of_the_mean_size": 37.0, "mean_absolute_difference_in_changes_between_members_as_percent_of_their_mean_size": 50.1}}}, {"quantity": "the principal hyperfine coupling of ⁹¹Zr, for the shell and along the axis where it's largest in HSE06, in MHz", "methods_and_checks": ["These are calculated by DFT in VASP, in HSE06, a dielectric-dependent PBE0, r²SCAN and PBEsol, all at HSE06's static structure, with no spin–orbit coupling. Even in the hybrids, a small isotropic part can be off by tens of per cent or more for that reason, as each record's tests on radicals show. Each cell has one k-point. For the same spin density a coupling goes as 1/S. Against measured couplings, HSE06's median error in size was 7% for nuclei other than transition-metal guests' own, which passed our check, and 39% for those, which missed it: d³ and d⁵ ions were too small, and the d⁷ and d⁸ ions of Co, Ni and Cu too large."], "members": [{"member": "F_O, S = 1/2", "note": "a small coupling of Zr is rough", "HSE06": 12.6, "DD-PBE0": 11.9, "r²SCAN": 8.64, "PBEsol": 6.16}, {"member": "La_Zr, S = 3/2", "note": "a small coupling of Zr is rough", "HSE06": 4.08, "DD-PBE0": 4.05, "r²SCAN": 3.23, "PBEsol": 2.69}, {"member": "P_Si, S = 1/2", "note": "a small coupling of Zr is rough", "HSE06": 7.51, "DD-PBE0": 7.3, "r²SCAN": 5.17, "PBEsol": 3.9}], "agreement": {"margin": 1.0, "all methods": {"on_each_member's_sign": {"agree": 3, "disagree": 0}, "on_each_pair's_order": {"agree": 3, "disagree": 0}}, "DD-PBE0 against HSE06": {"on_each_member's_sign": {"agree": 3, "disagree": 0}, "on_each_pair's_order": {"agree": 3, "disagree": 0}, "mean_difference": -0.313, "mean_absolute_difference_as_percent_of_the_mean_size": 3.9, "mean_absolute_difference_in_changes_between_members_as_percent_of_their_mean_size": 7.9}, "r²SCAN against HSE06": {"on_each_member's_sign": {"agree": 3, "disagree": 0}, "on_each_pair's_order": {"agree": 3, "disagree": 0}, "mean_difference": -2.38, "mean_absolute_difference_as_percent_of_the_mean_size": 29.6, "mean_absolute_difference_in_changes_between_members_as_percent_of_their_mean_size": 36.5}, "PBEsol against HSE06": {"on_each_member's_sign": {"agree": 3, "disagree": 0}, "on_each_pair's_order": {"agree": 3, "disagree": 0}, "mean_difference": -3.81, "mean_absolute_difference_as_percent_of_the_mean_size": 47.3, "mean_absolute_difference_in_changes_between_members_as_percent_of_their_mean_size": 59.3}}}]}